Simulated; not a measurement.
{"formula": "Y3ZrSb5", "space_group": "P6_3/mcm", "property": "plasma frequency and Fermi velocity", "method": {"name": "r²SCAN+rVV10", "program": "The DFT code and BoltzTraP2 26.3.1", "known_error": "In our tests on 28 metals, its plasma frequencies missed the measured ones by 13% in the median and were mostly too high, most of all in the magnets Fe and FeSn, at 1.7 and 2.6 times the measured."}, "notes": ["BoltzTraP2 interpolated the bands from 13640 irreducible k-points. The sums over the Fermi surface are at 300 K, without spin–orbit coupling. The plasma frequency is Drude's, unscreened. All electrons are taken to have one mean free path λ, which isn't calculated. Correlations that make electrons heavier are left out."], "values": {"plasma_frequency_eV": 3.24, "rms_fermi_velocity_1e5_m_per_s": 5.06, "resistivity_times_mean_free_path_1e-16_ohm_m2": 28.6, "lowest_plasma_frequency_eV": 1.99, "highest_plasma_frequency_eV": 4.85, "resistivity_times_mean_free_path_along_best_axis_1e-16_ohm_m2": 15.9, "resistivity_times_mean_free_path_along_worst_axis_1e-16_ohm_m2": 47.2}, "structure": {"cell": {"a": 9.306, "c": 6.202}, "sites": [["Y", "6g", 0.3821, 0, 0.25], ["Zr", "2b", 0, 0, 0], ["Sb", "4d", "1/3", "2/3", 0], ["Sb", "6g", 0.7313, 0, 0.25]], "relaxed_in": "r²SCAN+rVV10", "starting_structure": "a guess, made by putting other elements into another crystal's structure, and relaxing or resizing it with learned potentials"}, "ground_state": {"method": "r²SCAN+rVV10", "program": "dft", "energy_above_hull_meV_per_atom": 105, "magnetic_order": "none"}, "notes_on_the_results": {"notes": ["The plasma frequency is 1.99 eV in the ab plane and 4.85 along c, with a root mean square of 3.24. On their own k-mesh, these sums have 0.41 states per eV and atom at the Fermi level.", "The resistivity times λ is 47.2 × 10⁻¹⁶ Ω m² in the ab plane and 15.9 along c, with a harmonic mean of 28.6."]}, "run_times": {"this_property": ["r²SCAN+rVV10 single point with band energies, 29 runs (18 atoms, 175 k-points): from 10 s (bands at 25 k-points) to 4.2 min (bands at 1,240 k-points) on 16 vCPUs, summing to 62 min.", "BoltzTraP2, band interpolation and Boltzmann transport, 6 runs (18 atoms, 5 bands): from 2 s (25 irreducible k-points) to 33 s (1,870 irreducible k-points) on 4 vCPUs, summing to 49 s.", "BoltzTraP2, band interpolation and Boltzmann transport, 2 runs (18 atoms, 5 bands): 3.4 min (4,991 irreducible k-points) and 22 min (13,640 irreducible k-points) on 32 vCPUs (AMD EPYC).", "Together these used 30 vCPU-hours."]}}